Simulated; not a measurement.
{"series": "Local modes of C_O–Cu_i(-1) across hosts", "what_changes": "the host", "about": "These values are gathered from the members' own records, and the series may have further members that aren't given here. A pair of members is compared in the methods that have both. The methods disagree on it if two put it in opposite orders, each by more than any stated margin, and it's otherwise too close to tell if one is within that margin. Signs are counted likewise. A percentage is null where the mean size is within the margin. Agreement between methods doesn't show that they're right.", "quantities": [{"quantity": "the harmonic wavenumber of the highest local vibrational mode of the defect's light atoms and their neighbours, in cm⁻¹", "methods_and_checks": ["Plane-wave PAW DFT in VASP, by finite displacements, in cells of 64 to 224 sites. Each method relaxes the defect itself, on one fixed lattice. A mode counts as local only outside the host's phonon bands, so a defect with none may still vibrate faster than one whose mode lies in a gap between them. Another method's value is for the mode that is highest in r²SCAN, though it may not be that method's own highest. It's r²SCAN's value times their ratio, which may be from a smaller cell or fewer k-points. A small v is a vacancy. For modes of heavier atoms, r²SCAN passed a check against 45 measured lines in semiconductors, with none in an oxide. It found no mode for one. Its harmonic values of the rest were 2.0% off on average and 9% at worst, and its changes between defects in one host were 8% off, with the right sign in 269 of the 270 that were over 3%. HSE06 was about 2% off, and PBEsol and RPBE 3 to 4% too low."], "members": [{"member": "monoclinic HfO₂", "note": "In r²SCAN it lies 6% above the host's phonon bands, but so near them that the longest longitudinal optical waves, which the cell lacks, may reach it. The light atom with the largest share is C (85%), which is nearest to Cu at 1.91 Å and Hf at 2.12 Å.", "r²SCAN": 866.0, "HSE06": 865.0, "PBEsol": 850.0, "RPBE": 854.0}, {"member": "α-Al₂O₃", "note": "In r²SCAN it lies 18% above the host's phonon bands. The light atom with the largest share is C (82%), which is nearest to Al at 1.86 Å and Cu at 1.88 Å.", "r²SCAN": 1033.0, "HSE06": 1029.0, "PBEsol": 1019.0, "RPBE": 1031.0}, {"member": "α-quartz SiO₂", "note": "In r²SCAN no such mode was found."}], "agreement": {"margin": 10.0, "all methods": {"on_each_member's_sign": {"agree": 2, "disagree": 0}, "on_each_pair's_order": {"agree": 1, "disagree": 0}}, "HSE06 against r²SCAN": {"on_each_member's_sign": {"agree": 2, "disagree": 0}, "on_each_pair's_order": {"agree": 1, "disagree": 0}, "mean_difference": -2.5, "mean_absolute_difference_as_percent_of_the_mean_size": 0.3, "mean_absolute_difference_in_changes_between_members_as_percent_of_their_mean_size": 1.8}, "PBEsol against r²SCAN": {"on_each_member's_sign": {"agree": 2, "disagree": 0}, "on_each_pair's_order": {"agree": 1, "disagree": 0}, "mean_difference": -15.0, "mean_absolute_difference_as_percent_of_the_mean_size": 1.6, "mean_absolute_difference_in_changes_between_members_as_percent_of_their_mean_size": 1.2}, "RPBE against r²SCAN": {"on_each_member's_sign": {"agree": 2, "disagree": 0}, "on_each_pair's_order": {"agree": 1, "disagree": 0}, "mean_difference": -7.0, "mean_absolute_difference_as_percent_of_the_mean_size": 0.7, "mean_absolute_difference_in_changes_between_members_as_percent_of_their_mean_size": 6.0}}}]}